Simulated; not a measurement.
{"formula": "KAtO3", "space_group": "R3m", "property": "band gap", "method": {"name": "HSE06, without phonons or spin–orbit coupling, but for the values that name the coupling", "program": "dft", "known_error": "We have no test against measurement on compounds of Po or At, and in our tests on 56 of Tl, Pb or Bi, HSE06 without spin–orbit coupling missed the measured gap by 0.5 eV on average, and was usually too wide."}, "notes": ["The change that spin–orbit coupling makes to the gap is from HSE06 made self-consistent with it.", "The gap with the coupling is the one to compare with measurement.", "In our tests on 16 gaps under 4 eV, HSE06 with the coupling was 0.2 eV narrower than measured on average, and it can be 1 eV narrower in an ionic crystal.", "Coordinates of k are in the reciprocal axes of the conventional cell.", "The remaining notes are on the crystal's structure and ground state.", "Nearly all the compounds of At from which the hull is built are copies of like elements' compounds, so a missing competing phase is likelier than usual.", "Spin–orbit coupling, left out unless a result names it, is strong in At. In our r²SCAN tests it raised four astatides' formation energies by 0.2 eV per At atom, lowered KAtF₄'s by as much, and narrowed the astatides' gaps by up to 0.9 eV."], "values": {"band_gap_eV": 2.09, "gap_type": "direct", "valence_top_at": "zone-boundary point k = (0, 0, 1.5)", "conduction_bottom_at": "zone-boundary point k = (0, 0, 1.5)", "least_direct_gap_eV": 2.09, "band_gap_with_spin_orbit_eV": 0.88, "least_direct_gap_with_spin_orbit_eV": 0.88}, "structure": {"cell": {"a": 6.185, "c": 7.608}, "sites": [["K", "3a", 0, 0, 0], ["At", "3a", 0, 0, 0.4951], ["O", "9b", 0.1563, 0.8437, 0.3591]], "relaxed_in": "r²SCAN", "starting_structure": "a guess, made by putting other elements into another crystal's structure, with its cell estimated from like compounds, by learned potentials and a fit to DFT's volumes"}, "ground_state": {"method": "r²SCAN", "program": "dft", "energy_above_hull_meV_per_atom": 0, "band_gap_eV": 1.66, "band_gap_with_spin_orbit_eV": 0.55, "magnetic_order": "none"}, "run_times": {"this_property": ["HSE06 single point with band energies, 2 runs (5 atoms, bands at 1 k-point): 5 s (54 k-points) and 14 s (108 k-points) on 16 vCPUs.", "HSE06+SOC single point with band energies (5 atoms, 54 k-points, bands at 1 k-point): 50 s on 16 vCPUs (Intel Xeon).", "Together these used 18 vCPU-minutes."]}}